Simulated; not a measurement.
{"formula": "U3Tl2Po6", "space_group": "C2/m", "property": "orbital make-up of the electronic states", "method": {"name": "r²SCAN+rVV10, with Löwdin's projections of the states", "program": "our DFT code", "known_error": "In our tests on 61 crystals, our DFT code and VASP agreed within 0.05 eV on a centre and 1 point on a share nine times in ten, but another choice of orbitals often changes a share by 10 to 60% of itself, and typically moves a centre by 0.1 eV, or by 0.3 for an early metal's d and 0.7 for a metal's p."}, "notes": ["Our DFT code projects the states on free atoms' orbitals, made orthogonal by Löwdin's method, and our own script averages over energy, so counts and shares are approximate.", "A shell's centre is the mean energy of the middle 80% of its filled states, over all its element's atoms, and its marks are the means around their 10% and 90% points. Its count includes its share of the bonds, so a formally empty shell has one too.", "Energies are from the Fermi level, and states are counted down to −12 eV, or −17 for U 6d, Tl 6s, Tl 6p and Po 6p. A shell may have gaps between its marks, so its centre is a mean and needn't be a level. Weight in a distant band can pull a mark far out, and the centre too.", "In reality the 5f states of U are much changed by spin–orbit coupling and by correlation, which are left out, so their figures are only a rough guide.", "Densities of states are of both spins, and are converged to about 5%, except beside narrow peaks and in dips. Those at the Fermi level are averaged over about 0.1 eV, so beside a steep edge they take in its tail.", "The rest of the states lies in shells that aren't named, such as most elements' outer s, or in no orbital, as between the atoms. Most metals' empty p shells aren't projected on, so their neighbours' counts and shares take in part of that weight.", "The d shell of U is wide enough to take in part of the neighbours' states, so its weight in the filled states and at the Fermi level can be too high.", "These states are calculated without spin–orbit coupling, which would split Po 6p and Tl 6p.", "The remaining notes are on the crystal's structure and ground state.", "Nearly all the compounds of Po from which the hull is built are copies of like elements' compounds, so a missing competing phase is likelier than usual.", "A partly filled 5f shell has several states in r²SCAN, and a calculation can end in one that is up to 0.1 eV per atom above the lowest, with another gap and another ranking of the magnetic orders. In our tests, r²SCAN's volumes for metals with moments on uranium ran from 4% too small to 7% too large.", "DFT can miss strong correlation in the 5f bands of uranium, so the real states at the Fermi level may be quite different.", "r²SCAN+rVV10 can give a metal moments that are too large, or that the real one lacks, and can choose the wrong order."], "caution": "The crystal's structure or ground state is in some doubt; see the notes after the results.", "values": {"filled_shells": {"U 6d": {"electrons_per_atom": 2.2, "centre_eV": -2.88, "lower_mark_eV": -10.1, "upper_mark_eV": -1.2}, "U 5f": {"electrons_per_atom": 3.0, "centre_eV": -0.66, "lower_mark_eV": -1.7, "upper_mark_eV": -0.3}, "Tl 6s": {"electrons_per_atom": 1.9, "centre_eV": -5.42, "lower_mark_eV": -6.3, "upper_mark_eV": -1.6}, "Tl 6p": {"electrons_per_atom": 1.1, "centre_eV": -3.99, "lower_mark_eV": -12.8, "upper_mark_eV": -1.8}, "Po 6p": {"electrons_per_atom": 4.3, "centre_eV": -2.35, "lower_mark_eV": -3.9, "upper_mark_eV": -1.3}}, "states_at_the_fermi_level_per_eV_per_atom": 0.49, "mean_states_per_eV_per_atom_in_ranges_from_the_fermi_level": {"−1.5 to 0 eV": 0.81, "−0.3 to 0 eV": 0.45, "0 to 0.3 eV": 0.3, "0 to 1.5 eV": 0.81}, "shares_at_the_fermi_level_percent": {"U 5f": 67, "Po 6p": 19, "U 6d": 11, "Tl 6p": 1, "the rest": 2}, "states_at_the_fermi_level_per_eV_per_atom_of_its_element": {"U 6d": 0.2, "U 5f": 1.2, "Tl 6s": 0.001, "Tl 6p": 0.032, "Po 6p": 0.18}}, "structure": {"cell": {"a": 7.762, "b": 13.446, "c": 8.727, "beta": 107.39}, "sites": [["U", "2a", 0, 0, 0], ["U", "4g", 0, 0.3309, 0], ["Tl", "4h", 0, 0.1653, 0.5], ["Po", "4i", 0.2623, 0, 0.7732], ["Po", "8j", 0.2464, 0.1641, 0.2297]], "relaxed_in": "r²SCAN+rVV10", "starting_structure": "a guess, made by putting other elements into another crystal's structure, with its cell estimated from like compounds, by learned potentials and a fit to DFT's volumes"}, "ground_state": {"method": "r²SCAN+rVV10", "program": "our DFT code", "energy_above_hull_meV_per_atom": 26, "magnetic_order": "antiferromagnetic", "kind_of_order_is_decided_in_this_method": false}, "notes_on_the_results": {"notes": ["Within 1.5 eV of the Fermi level the density of states, per eV and atom and averaged over about 0.1 eV, is highest (2.54) at +1.10 eV. It stays above half of that from +0.93 to +1.33 eV. Unaveraged, it is under 0.002, as in a gap or a very light band, from about +0.22 to +0.57 eV.", "The remaining notes are on the crystal's structure and ground state.", "The ground state's moments on uranium are the spins alone, without the orbital moments that spin–orbit coupling brings. The real moments on uranium, and their order, may be quite different, and in many such metals they vanish.", "The magnetic order is undecided, since the lowest states are too close to rank with confidence."]}, "run_times": {"this_property": ["Our DFT code, r²SCAN+rVV10 single point with density of states (22 atoms, 108 k-points, 400-point k-mesh for the density of states, spin-polarised): 13 min on 16 vCPUs (Intel Xeon)."]}}